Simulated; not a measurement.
{"formula": "Ra3MnThS6", "space_group": "R-3c", "property": "orbital make-up of the electronic states", "method": {"name": "r²SCAN+rVV10, with Löwdin's projections of the states", "program": "our DFT code", "known_error": "In our tests on 61 crystals, our DFT code and VASP agreed within 0.05 eV on a centre and 1 point on a share nine times in ten, but another choice of orbitals often changes a share by 10 to 60% of itself, and typically moves a centre by 0.1 eV, or by 0.3 for an early metal's d and 0.7 for a metal's p."}, "notes": ["Our DFT code projects the states on free atoms' orbitals, made orthogonal by Löwdin's method, and our own script averages over energy, so counts and shares are approximate.", "A shell's centre is the mean energy of the middle 80% of its filled states, over all its element's atoms, and its marks are the means around their 10% and 90% points. Its count includes its share of the bonds, so a formally empty shell has one too.", "Energies are from the valence-band top, and states are counted down to −12 eV, or −17 for Th 6d and S 3p. A shell may have gaps between its marks, so its centre is a mean and needn't be a level. Weight in a distant band can pull a mark far out, and the centre too.", "The shares of the highest filled and the lowest empty state are means over any states that are degenerate with them. Those within 0.3 eV can differ, since a flatter band nearby can outweigh that state.", "In reality the 5f states of Th are much changed by spin–orbit coupling and by correlation, which are left out, so their figures are only a rough guide.", "The rest of the states lies in shells that aren't named, such as most elements' outer s, or in no orbital, as between the atoms. Most metals' empty p shells aren't projected on, so their neighbours' counts and shares take in part of that weight.", "The empty d shell of Ra is projected on for the shares, and not for the counts.", "The d shells of Ra and Th are wide enough to take in part of the neighbours' states, so their weight in the filled states can be too high.", "The f shell of Th is empty in the free atom, so its count is mixed in from other states, and its weight in the filled states depends much on the projection.", "r²SCAN puts the empty f levels of Th too low, so their share of the lowest empty states can be too high.", "These states are calculated without spin–orbit coupling, which would split Th 5f and Th 6d.", "The remaining notes are on the crystal's structure and ground state.", "Nearly all the compounds of Ra from which the hull is built are copies of like elements' compounds, so a missing competing phase is likelier than usual.", "Without a U, the gap in r²SCAN+rVV10 of a compound with moments on an open d shell can be several times too narrow.", "r²SCAN+rVV10 can choose the wrong magnetic order, or give one to a crystal that really has none."], "caution": "The crystal's structure or ground state is in some doubt; see the notes after the results.", "structure": {"cell": {"a": 12.376, "c": 13.948}, "sites": [["Ra", "18e", 0.3794, 0, 0.25], ["Mn", "6b", 0, 0, 0], ["Th", "6a", 0, 0, 0.25], ["S", "36f", 0.0257, 0.1789, 0.3838]], "relaxed_in": "r²SCAN+rVV10", "starting_structure": "a guess, made by putting other elements into another crystal's structure, with its cell estimated from like compounds, by learned potentials and a fit to DFT's volumes"}, "values": {"filled_shells": {"Mn 3d": {"electrons_per_atom": 5.3, "centre_eV": -2.6, "lower_mark_eV": -3.6, "upper_mark_eV": -0.6}, "Th 6d": {"electrons_per_atom": 2.4, "centre_eV": null, "lower_mark_eV": null, "upper_mark_eV": -1.8}, "Th 5f": {"electrons_per_atom": 0.7, "centre_eV": -1.82, "lower_mark_eV": -3.9, "upper_mark_eV": -0.8}, "S 3p": {"electrons_per_atom": 5.1, "centre_eV": -2.24, "lower_mark_eV": -3.7, "upper_mark_eV": -1.1}}, "shares_within_0.3_eV_of_the_valence_band_top_percent": {"S 3p": 57, "Mn 3d": 31, "Ra 6d": 5, "Th 5f": 2, "Th 6d": 1, "the rest": 4}, "shares_within_0.3_eV_of_the_conduction_band_bottom_percent": {"Ra 6d": 28, "Mn 3d": 23, "Th 6d": 23, "Th 5f": 11, "S 3p": 6, "the rest": 9}, "shares_of_the_highest_filled_state_percent": {"S 3p": 61, "Mn 3d": 30, "Ra 6d": 3, "Th 5f": 2, "the rest": 4}, "shares_of_the_lowest_empty_state_percent": {"Th 6d": 26, "Mn 3d": 24, "Ra 6d": 21, "Th 5f": 10, "S 3p": 9, "the rest": 9}}, "ground_state": {"method": "r²SCAN+rVV10", "program": "our DFT code", "energy_above_hull_meV_per_atom": 0, "magnetic_order": "antiferromagnetic"}, "notes_on_the_results": {"notes": ["Part of Th 6d lies far down, among the s bands, which pull its lower mark down to −12.2 eV, and can pull its centre too, which comes out at −4.25 eV, so neither is given as a value.", "The remaining notes are on the crystal's structure and ground state.", "In rougher runs, whose k-points may differ, another magnetic order lies only 1.7 meV per Mn above the one that is given, and has a gap in r²SCAN+rVV10 that is about 0.3 eV narrower."]}, "run_times": {"this_property": ["Our DFT code, r²SCAN+rVV10 single point with density of states, 2 runs (44 atoms, 3×3×3 k-mesh, 175-point k-mesh for the density of states, spin-polarised): 7.0 to 9.8 min each on 16 vCPUs (Intel Xeon).", "Of these, the runs added for the analysis of the shells (methods run: r²SCAN+rVV10) used 1.9 vCPU-hours.", "Of these, the runs added for the analysis of the band edges (methods run: r²SCAN+rVV10) used 2.6 vCPU-hours.", "A calculation may also rest on runs that weren't added for it."]}}